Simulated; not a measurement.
{"material": "Cmce P(010) on Fd-3m Ag₂MoO₄(110)", "family": "junctions of semiconductors and insulators", "design": {"substrate": "Ag2MoO4", "film": "P", "fit": 1}, "method": "One abrupt interface between two stoichiometric slabs in vacuum, at 0 K, with the film strained to the substrate. Indices are on the axes of each space group's standard setting. Each crystal was relaxed beforehand in r²SCAN+rVV10 in VASP. The learned potential PET-MAD ranked its faces and endings, and with D3 chose the arrangement, and but for magnetic metals and some other magnets set the film's thinning and inner displacements and each slab's far face, which DFT holds as they are. r²SCAN+rVV10 in our DFT code (PAW, 480 eV, dipole correction) relaxed up to 6 Å on each side of the interface, and the same atoms of each slab alone, for up to three pairs of endings. The values are those of the pair with the highest work of separation less the cost of its two cuts, which is the potential's less what the bare slabs gain in DFT. Band edges are those of the unstrained bulk crystals in HSE06, plus any spin–orbit shift from r²SCAN in VASP, lined up by the atoms' potentials in each slab's middle, and followed to the interface along any field there.", "check_against_measurements": {"summary": "The valence offsets were compared with published measurements on 103 pairs, whatever face was measured, and the conduction offsets on 40, many of them derived from measured gaps. They were 0.91 and 0.93 eV off (root mean square). Half of the valence offsets were within 0.38 eV, but 19 missed by over 1 eV, and the worst by 3.9 eV. Sorted afterwards, those with a face that is said to be made neutral by a partly filled plane, or with a warning of a field, did no better than predicting no change, and those with a gap of over 6 eV were about 1.2 eV off. The work and the dipole are unchecked. About a fifth of the library was added after this comparison: most of its magnets, ordered alloys and semimetals, every crystal of over 24 atoms, and those with Pr, Nd or a noble gas.", "properties": {"valence offset": {"bar": "missed, with a mean error in a change of 0.92 eV, against a bar of 0.35 and 1.76 for predicting no change", "least_change_taken_as_resolved": "0.95 eV"}, "conduction offset": {"bar": "missed, with a mean error in a change of 0.70 eV, against a bar of 0.35 and 1.42 for predicting no change", "least_change_taken_as_resolved": "0.95 eV"}}}, "known_limit": "Our DFT code often warns that a k-mesh, which is shifted off Γ, lacks the crystal's symmetry. For 107 bulk crystals with that warning, the HSE06 gaps were within 0.1 eV of VASP's. Its effect on the slabs is untested.", "warnings": ["Nothing tests how far the two crystals would react in time, or whether this interface could be grown. Other faces, endings or oxygen contents can give very different values."], "caution": "Some of these results are doubtful; see the notes after them.", "substrate": {"formula": "Ag2MoO4", "space_group": "Fd-3m", "lattice_lengths_A": [9.24, 9.24, 9.24], "face": "(110)", "cells_in_the_ending": 1, "outer_planes_before_relaxing": "AgO₂, Ag₂Mo₂O₄ at 1.6 Å (the cut goes through a plane of Ag₂O₄, and leaves it partly filled, with AgO₂)", "on_the_relaxed_bare_face": "each element's outermost atom lies at a depth of 0.0 Å for O, 0.3 Å for Ag and 1.2 Å for Mo", "hse06_gap_eV": 3.5, "r2scan_rvv10_gap_without_spin_orbit_coupling_eV": 2.34, "spin_orbit_coupling_included": true, "bare_ionisation_energy_eV": 6.99, "bare_electron_affinity_eV": 3.49}, "film": {"formula": "P", "space_group": "Cmce", "lattice_lengths_A": [3.287, 10.659, 4.484], "face": "(010)", "cells_in_the_ending": 1, "outer_planes_before_relaxing": "P₂, P₂ at 2.1 Å", "note": "The lattice lengths are the unstrained crystal's, and the bare levels the strained film's.", "hse06_gap_eV": 0.39, "r2scan_rvv10_gap_without_spin_orbit_coupling_eV": 0.01, "spin_orbit_coupling_included": false, "bare_ionisation_energy_eV": 4.71, "bare_electron_affinity_eV": 4.31}, "fit": "4 cells of P(010) on 1 of Ag₂MoO₄(110), with [100] along [1-10], in 60.4 Å² and 164 atoms; the film is strained by +3.0% and −0.6% in the plane and +0.2% along its normal", "values": {"valence_offset_eV": 1.5, "conduction_offset_eV": -1.6, "work_of_separation_J_per_m2": 0.61, "shortest_distance_across_A": 2.34, "interface_dipole_eV": -0.78, "alignment": "straddling (type I), with the lower conduction edge in P and the higher valence edge in P"}, "standard_errors": {}, "definitions": {"valence_offset_eV": "The film's valence edge less the substrate's.", "conduction_offset_eV": "The film's conduction edge less the substrate's.", "work_of_separation_J_per_m2": "The energy to part the interface into two relaxed slabs, with the film still strained.", "shortest_distance_across_A": "The shortest distance between an atom of the substrate and one of the film.", "interface_dipole_eV": "How far joining raises the film's levels against the substrate's, from where a common vacuum level puts them."}, "search": ["the learned potential PET-MAD, with D3's dispersion, relaxed 32 placings, and has a work of separation of 0.64 J/m² for this one", "Ag₂MoO₄ ends, before relaxing and in one cell of its face, in AgO₂, Ag₂Mo₂O₄ at 1.6 Å (the cut goes through a plane of Ag₂O₄, and leaves it partly filled, with AgO₂)", "P ends, before relaxing and in one cell of its face, in P₂, P₂ at 2.1 Å"], "other_endings": [], "bonding": "shortest distance across 2.34 Å (P–Ag, the film's atom first); contacts within 1.17 times their covalent radii and 0.7 Å of both atoms' shortest: P–Ag 1.7 per nm² at 2.34 Å", "structure": {"cell_A": [[6.534, 0.0, 0.0], [0.0, 9.24, 0.0], [0.0, 0.0, 60.48]], "symbols": "Ag O O Ag Ag Mo Mo O O O O O O Ag Ag O O Ag Ag Mo Mo O O O O O O Ag Ag O O Ag Ag Mo Mo O O O O O O Ag Ag O O Ag Ag Mo Mo O O O O O O Ag Ag O O Ag Ag Mo Mo O O O O O O Ag Ag O O Ag Ag Mo Mo O O O O O O Ag P P P P P P P P P P P P P P P P P P P P P P P P P P P P P P P P P P P P P P P P P P P P P P P P P P P P P P P P P P P P P P P P P P P P P P P P P P P P P P P P", "substrate_atoms": 84, "positions_from_the_learned_potential_A": [[0.5, 8.7, 8.2], [3.54, 0.6, 7.88], [6.44, 1.49, 7.91], [4.96, 5.6, 9.39], [1.75, 5.44, 9.31], [3.47, 8.62, 9.06], [6.42, 2.38, 9.41], [1.38, 3.34, 9.55], [2.17, 7.41, 8.59], [4.99, 3.45, 9.44], [5.07, 7.75, 9.1], [6.35, 1.23, 10.79], [3.14, 0.17, 10.6], [3.24, 3.16, 11.0], [0.04, 8.08, 11.06], [0.1, 5.69, 11.23], [3.3, 6.02, 11.2], [1.7, 1.15, 12.48], [4.73, 1.18, 12.56], [0.03, 4.61, 12.63], [3.27, 6.99, 12.66], [4.72, 8.01, 12.71], [5.08, 3.62, 12.56], [1.79, 7.99, 12.7], [1.45, 3.54, 12.64], [3.27, 5.9, 14.07], [0.0, 5.65, 14.07], [0.0, 8.08, 14.25], [3.27, 3.46, 14.25], [3.27, 1.03, 14.43], [0.0, 1.28, 14.43], [4.9, 5.77, 15.88], [1.63, 5.77, 15.88], [3.27, 0.0, 15.88], [0.0, 2.31, 15.88], [1.45, 3.34, 15.88], [1.81, 8.21, 15.88], [5.08, 3.34, 15.88], [4.72, 8.21, 15.88], [0.0, 1.28, 17.34], [3.27, 1.03, 17.34], [3.27, 3.46, 17.52], [0.0, 8.08, 17.52], [0.0, 5.65, 17.7], [3.27, 5.9, 17.7], [1.63, 1.16, 19.15], [4.9, 1.16, 19.15], [0.0, 4.62, 19.15], [3.27, 6.93, 19.15], [4.72, 7.96, 19.15], [5.08, 3.59, 19.15], [1.81, 7.96, 19.15], [1.45, 3.59, 19.15], [3.27, 5.9, 20.61], [0.0, 5.65, 20.61], [0.0, 8.08, 20.78], [3.27, 3.46, 20.78], [3.27, 1.03, 20.96], [0.0, 1.28, 20.96], [5.04, 5.81, 22.42], [1.49, 5.81, 22.42], [3.27, 0.04, 22.44], [0.0, 2.34, 22.4], [1.47, 3.33, 22.34], [1.82, 8.26, 22.46], [5.06, 3.33, 22.34], [4.72, 8.26, 22.45], [0.0, 1.38, 23.89], [3.27, 1.06, 23.89], [3.26, 3.46, 24.04], [0.0, 7.9, 24.01], [6.53, 4.87, 24.21], [3.27, 5.97, 23.97], [1.61, 0.88, 25.91], [4.92, 0.88, 25.9], [0.0, 4.04, 25.75], [3.27, 6.93, 25.47], [4.73, 7.95, 25.59], [5.0, 3.08, 25.95], [1.81, 7.95, 25.6], [1.54, 3.08, 25.95], [3.27, 5.74, 26.74], [0.01, 5.3, 26.91], [3.26, 3.65, 27.54], [3.28, 7.55, 52.6], [1.65, 9.01, 52.6], [3.28, 6.71, 50.53], [1.65, 5.24, 50.52], [1.65, 7.5, 47.29], [3.29, 8.98, 47.28], [1.66, 6.67, 45.19], [3.29, 5.19, 45.19], [3.29, 7.5, 41.95], [1.65, 8.98, 41.94], [3.29, 6.67, 39.85], [1.65, 5.19, 39.85], [1.65, 7.5, 36.61], [3.29, 8.98, 36.6], [1.66, 6.67, 34.51], [3.29, 5.19, 34.5], [3.28, 7.67, 31.32], [1.62, 9.11, 31.18], [3.28, 6.8, 29.29], [1.67, 5.29, 29.27], [3.28, 2.93, 52.6], [1.65, 4.39, 52.6], [3.28, 2.09, 50.53], [1.65, 0.62, 50.52], [1.65, 2.88, 47.29], [3.29, 4.36, 47.28], [1.66, 2.05, 45.19], [3.29, 0.57, 45.19], [3.29, 2.88, 41.95], [1.65, 4.36, 41.94], [3.29, 2.05, 39.85], [1.65, 0.57, 39.85], [1.65, 2.88, 36.61], [3.29, 4.36, 36.6], [1.66, 2.05, 34.51], [3.29, 0.57, 34.5], [3.28, 2.94, 31.33], [1.64, 4.41, 31.31], [3.28, 2.07, 29.25], [1.62, 0.65, 29.04], [0.01, 7.55, 52.6], [4.91, 9.01, 52.6], [0.01, 6.71, 50.53], [4.91, 5.24, 50.52], [4.92, 7.5, 47.29], [0.02, 8.98, 47.28], [4.92, 6.67, 45.19], [0.02, 5.19, 45.19], [0.02, 7.5, 41.95], [4.92, 8.98, 41.94], [0.02, 6.67, 39.85], [4.92, 5.19, 39.85], [4.92, 7.5, 36.61], [0.02, 8.98, 36.6], [4.92, 6.67, 34.51], [0.02, 5.19, 34.5], [0.01, 7.62, 31.28], [4.94, 9.11, 31.18], [0.01, 6.74, 29.22], [4.89, 5.29, 29.27], [0.01, 2.93, 52.6], [4.91, 4.39, 52.6], [0.01, 2.09, 50.53], [4.91, 0.62, 50.52], [4.92, 2.88, 47.29], [0.02, 4.36, 47.28], [4.92, 2.05, 45.19], [0.02, 0.57, 45.19], [0.02, 2.88, 41.95], [4.92, 4.36, 41.94], [0.02, 2.05, 39.85], [4.92, 0.57, 39.85], [4.92, 2.88, 36.61], [0.02, 4.36, 36.6], [4.92, 2.05, 34.51], [0.02, 0.57, 34.5], [0.02, 2.93, 31.22], [4.92, 4.41, 31.31], [0.01, 2.18, 29.09], [4.94, 0.65, 29.05]], "relaxed_positions_A": [[0.5, 8.7, 8.2], [3.54, 0.6, 7.88], [6.44, 1.49, 7.91], [4.96, 5.6, 9.39], [1.75, 5.44, 9.31], [3.47, 8.62, 9.06], [6.42, 2.38, 9.41], [1.38, 3.34, 9.55], [2.17, 7.41, 8.59], [4.99, 3.45, 9.44], [5.07, 7.75, 9.1], [6.35, 1.23, 10.79], [3.14, 0.17, 10.6], [3.24, 3.16, 11.0], [0.04, 8.08, 11.06], [0.1, 5.69, 11.23], [3.3, 6.02, 11.2], [1.7, 1.15, 12.48], [4.73, 1.18, 12.56], [0.03, 4.61, 12.63], [3.27, 6.99, 12.66], [4.72, 8.01, 12.71], [5.08, 3.62, 12.56], [1.79, 7.99, 12.7], [1.45, 3.54, 12.64], [3.27, 5.9, 14.07], [0.0, 5.65, 14.07], [0.0, 8.08, 14.25], [3.27, 3.46, 14.25], [3.27, 1.03, 14.43], [0.0, 1.28, 14.43], [4.9, 5.77, 15.88], [1.63, 5.77, 15.88], [3.27, 0.0, 15.88], [0.0, 2.31, 15.88], [1.45, 3.34, 15.88], [1.81, 8.21, 15.88], [5.08, 3.34, 15.88], [4.72, 8.21, 15.88], [0.0, 1.28, 17.34], [3.27, 1.03, 17.34], [3.27, 3.46, 17.52], [0.0, 8.08, 17.52], [0.0, 5.65, 17.7], [3.27, 5.9, 17.7], [1.63, 1.16, 19.15], [4.9, 1.16, 19.15], [0.0, 4.62, 19.15], [3.27, 6.93, 19.15], [4.72, 7.96, 19.15], [5.08, 3.59, 19.15], [1.81, 7.96, 19.15], [1.45, 3.59, 19.15], [3.27, 5.9, 20.61], [0.0, 5.65, 20.61], [0.0, 8.08, 20.78], [3.27, 3.46, 20.78], [3.27, 1.03, 20.96], [0.0, 1.28, 20.96], [5.0, 5.81, 22.41], [1.53, 5.8, 22.41], [3.27, 0.03, 22.43], [0.0, 2.32, 22.41], [1.47, 3.32, 22.36], [1.81, 8.25, 22.45], [5.07, 3.32, 22.36], [4.73, 8.25, 22.45], [0.0, 1.34, 23.88], [3.27, 1.07, 23.88], [3.27, 3.5, 24.03], [0.0, 7.94, 24.04], [6.53, 5.04, 24.18], [3.27, 6.01, 24.01], [1.62, 0.95, 25.79], [4.92, 0.95, 25.79], [0.0, 4.16, 25.71], [3.27, 6.97, 25.51], [4.73, 7.99, 25.62], [5.01, 3.18, 25.88], [1.81, 7.99, 25.62], [1.53, 3.18, 25.87], [3.28, 5.77, 26.79], [0.01, 5.36, 26.92], [3.27, 3.58, 27.49], [3.27, 7.57, 52.69], [1.64, 9.03, 52.68], [3.27, 6.73, 50.62], [1.64, 5.26, 50.61], [1.65, 7.52, 47.38], [3.28, 8.99, 47.37], [1.65, 6.69, 45.28], [3.28, 5.21, 45.28], [3.28, 7.52, 42.04], [1.65, 8.99, 42.03], [3.28, 6.69, 39.94], [1.65, 5.21, 39.93], [1.65, 7.52, 36.69], [3.28, 8.99, 36.69], [1.65, 6.69, 34.6], [3.28, 5.21, 34.59], [3.28, 7.64, 31.41], [1.63, 9.09, 31.3], [3.28, 6.8, 29.33], [1.67, 5.3, 29.29], [3.27, 2.95, 52.69], [1.64, 4.41, 52.68], [3.27, 2.11, 50.62], [1.64, 0.64, 50.61], [1.65, 2.9, 47.38], [3.28, 4.37, 47.37], [1.65, 2.07, 45.28], [3.28, 0.59, 45.28], [3.28, 2.9, 42.04], [1.65, 4.37, 42.03], [3.28, 2.07, 39.94], [1.65, 0.59, 39.93], [1.65, 2.9, 36.69], [3.28, 4.37, 36.69], [1.65, 2.07, 34.6], [3.28, 0.59, 34.59], [3.28, 2.91, 31.34], [1.65, 4.4, 31.35], [3.28, 2.03, 29.25], [1.62, 0.6, 29.14], [0.0, 7.57, 52.69], [4.91, 9.03, 52.68], [0.01, 6.73, 50.62], [4.91, 5.26, 50.61], [4.91, 7.52, 47.38], [0.01, 8.99, 47.37], [4.91, 6.69, 45.28], [0.01, 5.21, 45.28], [0.01, 7.52, 42.04], [4.91, 8.99, 42.03], [0.01, 6.69, 39.94], [4.91, 5.21, 39.93], [4.91, 7.52, 36.69], [0.01, 8.99, 36.69], [4.91, 6.69, 34.6], [0.01, 5.21, 34.59], [0.02, 7.6, 31.38], [4.93, 9.09, 31.3], [0.01, 6.76, 29.3], [4.9, 5.3, 29.29], [0.0, 2.95, 52.69], [4.91, 4.41, 52.68], [0.01, 2.11, 50.62], [4.91, 0.64, 50.61], [4.91, 2.9, 47.38], [0.01, 4.37, 47.37], [4.91, 2.07, 45.28], [0.01, 0.59, 45.28], [0.01, 2.9, 42.04], [4.91, 4.37, 42.03], [0.01, 2.07, 39.94], [4.91, 0.59, 39.93], [4.91, 2.9, 36.69], [0.01, 4.37, 36.69], [4.91, 2.07, 34.6], [0.01, 0.59, 34.59], [0.01, 2.92, 31.27], [4.91, 4.4, 31.35], [0.02, 2.13, 29.13], [4.94, 0.6, 29.14]], "largest_force_eV_per_A": 0.057}, "notes_on_the_results": {"warnings": ["Ag₂MoO₄'s bare levels, and so the dipole, are those of its partly filled plane, and may be far from a real surface's. So may the line-up, where the crystals hardly bond.", "r²SCAN all but closes P's gap, so its edges are less sure.", "Alone, the slab of Ag₂MoO₄ has rearranged, moving an atom of O by 1.2 Å. Its bare levels are that slab's, and the work is measured against it."]}, "run_times": ["structure search with the learned potential PET-MAD and D3 (164 atoms): 329 s on 16 vCPUs (Intel Xeon).", "r²SCAN+rVV10 potentials and edges of a bulk crystal in our DFT code, 2 runs (4 to 14 atoms): 6 to 8 s each on 16 vCPUs (AMD EPYC, Intel Xeon).", "HSE06 band edges of a bulk crystal in our DFT code, 2 runs (4 to 14 atoms): 7 to 13 s each on 16 vCPUs (AMD EPYC).", "r²SCAN+rVV10 relaxation of a slab in our DFT code, 3 runs (80 to 164 atoms): 106 to 583 s each on 16 vCPUs (Intel Xeon).", "r²SCAN+rVV10 single point of a slab in our DFT code, 3 runs (80 to 164 atoms): 75 to 382 s each on 16 vCPUs (Intel Xeon)."]}